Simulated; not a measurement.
{"formula": "AgCuCr4Se8", "space_group": "F-43m", "property": "phonon spectrum", "method": {"name": "harmonic phonons by finite displacements in r²SCAN", "program": "The DFT code for the forces and phonopy 4.13 for the interpolation, with our own scripts for the force constants and sums", "known_error": "In our tests on crystals that r²SCAN makes magnetic metals, the highest optical frequency at Γ, without any longitudinal shift, was typically 4% from the measured one and at worst 19% (12 crystals), but it gave a stable ferromagnet (hcp Co) a large imaginary mode in two programs."}, "notes": ["The force constants are from frozen waves at 3 distinct wavevectors, on a superlattice that is at least 14 Å across.", "The electrons are smeared by 0.15 eV, which weakens any anomaly that comes from the Fermi surface.", "The sums over the modes are given whether or not the crystal survives to each temperature, and leave out anharmonicity, thermal expansion, the electrons' part and the spins' part.", "The k-points can move a metal's low modes far: in our tests a denser mesh raised one by half in one metal, and made a large imaginary one real in another.", "An instability that the Fermi surface causes between the calculated wavevectors could be missed, as could a weak one to a uniform strain.", "The Debye temperature is that of a Debye spectrum with the same mean frequency, and can lie far from the usual one, which rests on the sound waves.", "The dispersion's lines are in the reciprocal axes of the conventional cell, and run from Γ up to the wave that doubles the primitive cell. A point with * is interpolated, which is least sure for the lowest branches, and can make a real mode imaginary.", "The remaining notes are on the crystal's structure and ground state.", "Without a U, r²SCAN can turn an insulating sulfide or selenide with moments into a metal, as r²SCAN did GaV₄S₈ in our tests, though most such metals had no gap in HSE06 either.", "r²SCAN can give a metal moments that are too large, or that the real one lacks, and can choose the wrong order."], "values": {"has_imaginary_modes": false, "highest_frequency_cm-1": 270, "optical_frequencies_at_gamma_cm-1": [78, 78, 78, 93, 93, 93, 102, 102, 102, 136, 136, 139, 139, 139, 143, 143, 166, 166, 166, 177, 177, 177, 194, 207, 207, 207, 212, 212, 222, 223, 223, 223, 236, 236, 236, 265, 265, 265, 270], "frequencies_at_zone_boundary_cm-1": {"L": [43, 43, 65, 65, 83, 83, 84, 84, 106, 114, 116, 116, 117, 125, 125, 144, 144, 144, 144, 145, 160, 160, 168, 182, 182, 194, 196, 196, 203, 217, 218, 218, 218, 232, 232, 236, 236, 255, 255, 255, 265, 269], "X": [52, 52, 68, 68, 87, 89, 89, 92, 105, 108, 113, 114, 114, 121, 133, 133, 143, 144, 144, 146, 160, 160, 177, 178, 185, 185, 192, 192, 206, 217, 220, 221, 231, 231, 243, 245, 246, 246, 250, 250, 258, 263]}, "dispersion_cm-1": {"(ζ, 0, 0)": {"ζ = 0": [0, 0, 0, 78, 78, 78, 93, 93, 93, 102, 102, 102, 136, 136, 139, 139, 139, 143, 143, 166, 166, 166, 177, 177, 177, 194, 207, 207, 207, 212, 212, 222, 223, 223, 223, 236, 236, 236, 265, 265, 265, 270], "ζ = 1/2*": [33, 33, 64, 75, 75, 82, 89, 89, 96, 97, 107, 107, 124, 137, 139, 139, 143, 143, 145, 155, 162, 162, 172, 180, 180, 190, 200, 200, 206, 215, 216, 222, 223, 227, 227, 238, 238, 245, 261, 261, 262, 269], "ζ = 1": [52, 52, 68, 68, 87, 89, 89, 92, 105, 108, 113, 114, 114, 121, 133, 133, 143, 144, 144, 146, 160, 160, 177, 178, 185, 185, 192, 192, 206, 217, 220, 221, 231, 231, 243, 245, 246, 246, 250, 250, 258, 263]}, "(ζ, ζ, 0)": {"ζ = 0": [0, 0, 0, 78, 78, 78, 93, 93, 93, 102, 102, 102, 136, 136, 139, 139, 139, 143, 143, 166, 166, 166, 177, 177, 177, 194, 207, 207, 207, 212, 212, 222, 223, 223, 223, 236, 236, 236, 265, 265, 265, 270], "ζ = 1/2*": [42, 47, 67, 70, 83, 83, 87, 91, 96, 97, 104, 118, 125, 133, 137, 140, 141, 144, 146, 147, 153, 161, 175, 179, 183, 192, 195, 195, 205, 216, 218, 220, 221, 231, 233, 236, 239, 252, 254, 258, 263, 267], "ζ = 1": [52, 52, 68, 68, 87, 89, 89, 92, 105, 108, 113, 114, 114, 121, 133, 133, 143, 144, 144, 146, 160, 160, 177, 178, 185, 185, 192, 192, 206, 217, 220, 221, 231, 231, 243, 245, 246, 246, 250, 250, 258, 263]}, "(ζ, ζ, ζ)": {"ζ = 0": [0, 0, 0, 78, 78, 78, 93, 93, 93, 102, 102, 102, 136, 136, 139, 139, 139, 143, 143, 166, 166, 166, 177, 177, 177, 194, 207, 207, 207, 212, 212, 222, 223, 223, 223, 236, 236, 236, 265, 265, 265, 270], "ζ = 1/4*": [26, 26, 59, 74, 74, 84, 88, 88, 88, 104, 106, 106, 131, 131, 142, 142, 142, 144, 144, 152, 164, 164, 173, 179, 179, 194, 201, 201, 205, 216, 216, 217, 220, 227, 227, 235, 235, 246, 260, 260, 266, 269], "ζ = 1/2": [43, 43, 65, 65, 83, 83, 84, 84, 106, 114, 116, 116, 117, 125, 125, 144, 144, 144, 144, 145, 160, 160, 168, 182, 182, 194, 196, 196, 203, 217, 218, 218, 218, 232, 232, 236, 236, 255, 255, 255, 265, 269]}}, "density_of_states": {"bin_width_cm-1": 20, "percent_of_modes": [0, 1, 4, 6, 11, 7, 8, 13, 5, 10, 9, 11, 9, 5]}, "mean_frequency_cm-1": 163, "mean_frequency_by_element_cm-1": {"Ag": 108, "Cu": 131, "Cr": 203, "Se": 154}, "debye_temperature_of_the_mean_frequency_K": 313, "widest_gap_cm-1": 0, "zero_point_energy_meV_per_atom": 30.3, "vibrational_free_energy_meV_per_atom": {"50 K": 30, "100 K": 26, "200 K": 6, "298 K": -24, "600 K": -160, "1000 K": -400}, "vibrational_entropy_J_per_K_mol_atoms": {"50 K": 3.6, "100 K": 11.6, "200 K": 25.0, "298 K": 34.2, "600 K": 51.1, "1000 K": 63.7}, "isochoric_heat_capacity_J_per_K_mol_atoms": {"50 K": 7.2, "100 K": 16.0, "200 K": 22.0, "298 K": 23.5, "600 K": 24.6, "1000 K": 24.8}, "isochoric_specific_heat_at_298_K_J_per_g_K": 0.326, "mean_on_site_force_constant_N_per_m": {"Ag": 93, "Cu": 72, "Cr": 139, "Se": 125}, "rms_displacement_along_one_axis_at_298_K_Å": {"Ag": 0.109, "Cu": 0.106, "Cr": 0.093, "Se": 0.093}, "rms_displacement_along_one_axis_at_0_K_Å": {"Ag": 0.043, "Cu": 0.048, "Cr": 0.045, "Se": 0.041}}, "structure": {"cell": {"a": 10.527}, "sites": [["Ag", "4a", 0, 0, 0], ["Cu", "4c", 0.25, 0.25, 0.25], ["Cr", "16e", 0.6241, 0.6241, 0.6241], ["Se", "16e", 0.3824, 0.3824, 0.3824], ["Se", "16e", 0.8618, 0.8618, 0.8618]], "relaxed_in": "r²SCAN", "starting_structure": "a guess, made by putting other elements into another crystal's structure, and relaxing or resizing it with learned potentials"}, "ground_state": {"method": "r²SCAN", "program": "dft", "energy_above_hull_meV_per_atom": 8, "magnetic_order": "ferromagnetic"}, "notes_on_the_results": {"notes": ["The zone's boundary is listed only where a wave doubles the cell. The softest mode there has 63% of its kinetic energy on Se, 21% on Cr and 14% on Ag, and moves the atoms mostly across the wavevector. Se moves furthest.", "The spectrum has no gap wider than 6 cm⁻¹.", "The forces are those of its calculated ferromagnetic order at 0 K.", "The remaining notes are on the crystal's structure and ground state.", "The ground state's Fermi level lies about 0.6 eV below a gap of about 0.5 eV, with 2 holes between them for every 14 atoms."]}, "run_times": {"this_property": ["r²SCAN single point (14 atoms, 128 k-points, spin-polarised): 33 s on 4 vCPUs (AMD EPYC).", "r²SCAN single point, 24 runs (spin-polarised): from 38 s (14 atoms, 128 k-points) to 2.2 min (28 atoms, 64 k-points) on 16 vCPUs (AMD EPYC), summing to 33 min.", "phonopy, phonon spectrum and thermal properties from given force constants (14 atoms): 2 s on 4 vCPUs (AMD EPYC).", "phonopy, phonon density of states from given force constants (14 atoms): 3 s on 4 vCPUs (AMD EPYC).", "phonopy, phonon dispersion from given force constants (14 atoms): 3 s on 4 vCPUs (AMD EPYC).", "Together these used 8.9 vCPU-hours."]}}